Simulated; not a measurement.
{"material": "amorphous Ge₂₇Se₄₄.₅Te₂₈.₅", "family": "chalcogenide glasses", "design": {"Ge": 27, "As": 0, "Sb": 0, "Si": 0, "Ga": 0, "chalcogens": {"Se": 61, "Te": 39}}, "nominal_atomic_percent": {"Ge": 27, "Se": 44.53, "Te": 28.47}, "method": "One small cell of this glass, which a learned potential quenched from the melt. r²SCAN-D3 in the DFT code relaxed the atoms without spin, in a cell whose volume the potential had set, and HSE06 was run on the result. A gap lies between a cell's highest filled and lowest empty levels at Γ. The gap without tail states leaves about four orbitals per hundred atoms out of each band. The formation energy is from the elements' crystals, with no correction. The quench is many orders of magnitude faster than any real melt's, and the glass has no hydrogen or pores, so a deposited film may be denser or lighter. This composition may crystallise or unmix when it is really melted. In tests r²SCAN-D3 lowered the potential's resting cells by 20 to 75 meV/atom, so the potential's structures are approximate.", "check_against_measurements": "None of these values has been checked against measurements.", "atoms_in_the_cell": {"Ge": 21, "Se": 36, "Te": 23}, "shows_crystalline_order": false, "formation_energy_ev_per_atom": -0.088, "r2scan_gap_ev": 0.807, "r2scan_gap_without_tail_states_ev": 1.409, "hse06_gap_ev": 1.214, "hse06_gap_without_tail_states_ev": 1.864, "relaxation": {"converged": true, "steps": 21, "energy_change_ev": -2.395, "largest_force_left_ev_per_angstrom": 0.054}, "structure_from_the_learned_potential": {"cubic_cell_side_angstrom": 13.924, "positions_angstrom": {"Ge": [[12.259, 1.265, 8.169], [11.556, 3.272, 5.907], [3.201, 13.625, 5.628], [7.059, 3.996, 8.173], [0.085, 9.207, 9.558], [5.235, 11.134, 3.793], [4.454, 5.905, 6.629], [7.063, 0.958, 6.162], [9.038, 7.228, 7.061], [0.052, 6.107, 11.413], [12.972, 12.659, 9.774], [7.232, 9.303, 5.592], [5.717, 12.028, 7.802], [5.378, 0.794, 12.871], [11.802, 11.691, 2.607], [12.931, 8.099, 2.509], [11.197, 6.002, 4.614], [13.289, 12.819, 5.103], [9.772, 12.45, 1.356], [2.869, 7.192, 9.109], [6.88, 12.104, 11.683]], "Se": [[4.899, 13.515, 3.918], [8.053, 3.463, 13.619], [5.578, 12.457, 13.652], [13.777, 6.368, 1.09], [8.624, 9.553, 7.479], [10.657, 7.467, 2.859], [4.209, 7.069, 4.553], [13.022, 7.02, 9.446], [9.57, 4.308, 5.119], [0.462, 8.199, 4.389], [13.019, 4.439, 4.434], [8.552, 5.765, 8.87], [7.837, 13.61, 2.234], [13.292, 13.549, 2.781], [1.946, 9.139, 8.097], [8.828, 10.453, 0.419], [11.378, 7.284, 6.58], [10.545, 13.679, 13.388], [4.217, 13.88, 7.809], [8.964, 10.978, 12.06], [11.024, 0.128, 9.829], [5.586, 3.916, 10.125], [7.54, 6.99, 5.218], [5.791, 4.01, 6.154], [13.82, 12.323, 11.965], [12.389, 10.661, 8.613], [3.141, 1.144, 12.088], [5.176, 7.261, 8.455], [12.168, 3.629, 8.174], [7.518, 10.438, 3.535], [13.017, 10.134, 1.269], [0.445, 0.234, 8.509], [11.39, 0.876, 5.97], [7.833, 12.65, 6.986], [11.619, 11.055, 4.872], [8.403, 2.077, 7.985]], "Te": [[1.949, 6.194, 3.715], [3.427, 2.998, 3.519], [11.639, 1.722, 0.635], [1.023, 10.01, 11.849], [8.678, 1.362, 3.911], [5.83, 2.67, 0.716], [4.752, 10.073, 6.221], [3.258, 3.211, 9.425], [7.933, 6.014, 13.764], [0.002, 3.488, 11.499], [3.474, 10.057, 2.189], [5.414, 6.403, 0.852], [1.663, 3.133, 1.385], [12.239, 7.057, 13.106], [1.734, 1.849, 5.386], [5.24, 9.123, 0.315], [5.545, 10.646, 10.02], [7.105, 0.645, 10.934], [1.693, 11.535, 5.466], [11.323, 3.472, 12.43], [2.54, 6.889, 11.698], [2.028, 0.595, 0.416], [2.089, 5.089, 7.576]]}}, "structure_relaxed_by_dft": {"cubic_cell_side_angstrom": 13.924, "positions_angstrom": {"Ge": [[12.296, 1.522, 8.343], [11.512, 3.351, 5.878], [3.139, 13.276, 5.501], [7.176, 3.932, 8.165], [0.224, 9.457, 9.485], [5.385, 11.19, 3.839], [4.51, 5.792, 6.473], [6.93, 0.75, 6.369], [9.111, 7.134, 7.039], [0.221, 6.318, 11.477], [12.799, 12.82, 9.895], [7.44, 9.338, 5.634], [5.474, 11.668, 7.997], [5.124, 0.609, 12.779], [11.742, 11.887, 2.738], [13.033, 8.295, 2.609], [11.11, 5.957, 4.428], [13.483, 12.71, 5.27], [9.816, 12.65, 1.294], [2.9, 7.159, 8.963], [6.869, 12.182, 11.5]], "Se": [[5.028, 13.548, 4.061], [7.706, 3.309, 0.446], [6.04, 12.491, 13.714], [0.393, 6.897, 1.184], [8.793, 9.447, 7.566], [10.779, 7.487, 2.668], [4.037, 6.839, 4.394], [13.098, 7.289, 9.564], [9.514, 4.237, 4.874], [0.153, 8.168, 4.74], [12.884, 4.347, 4.119], [8.467, 5.806, 8.907], [7.926, 13.858, 2.19], [13.141, 13.766, 2.999], [1.996, 9.089, 7.924], [9.181, 10.707, 13.903], [11.431, 7.029, 6.53], [10.88, 0.07, 13.561], [3.642, 13.16, 7.85], [9.161, 11.412, 11.683], [10.859, 0.263, 9.774], [5.597, 3.993, 10.054], [7.702, 7.032, 5.12], [5.962, 3.99, 6.104], [13.276, 12.043, 12.071], [12.528, 10.885, 8.492], [2.816, 0.385, 12.254], [5.188, 7.21, 8.277], [12.186, 3.892, 8.124], [7.738, 10.753, 3.75], [13.069, 10.349, 1.419], [0.428, 0.489, 8.967], [11.665, 1.004, 6.096], [7.596, 12.556, 7.623], [11.661, 11.01, 4.9], [8.555, 2.094, 7.881]], "Te": [[1.566, 6.031, 4.288], [3.113, 2.92, 3.62], [11.497, 2.228, 0.9], [1.45, 10.833, 11.309], [8.915, 0.672, 4.44], [5.237, 2.601, 0.542], [4.868, 9.869, 6.095], [3.594, 2.882, 9.031], [7.448, 5.484, 13.044], [13.694, 3.745, 11.531], [3.743, 10.099, 2.081], [5.236, 6.41, 0.524], [1.441, 2.758, 1.413], [12.904, 7.778, 13.126], [1.662, 1.541, 5.506], [5.545, 9.205, 0.176], [5.287, 10.442, 10.315], [6.529, 0.671, 10.591], [1.886, 11.176, 4.711], [11.168, 3.858, 12.674], [2.825, 6.718, 11.49], [1.705, 0.157, 0.626], [2.224, 4.898, 7.591]]}}, "run_times": ["a learned potential's quench at 0.5 K/ps in LAMMPS, 4 melts to a run, 4 runs (400 atoms): 4,336 to 6,360 s each on 4 vCPUs (AMD EPYC).", "a learned potential's quench of 6 small cells in LAMMPS (81 atoms): 236 s on 4 vCPUs (AMD EPYC).", "r²SCAN-D3 relaxation, 6 runs (80 to 81 atoms): 302 to 842 s each on 16 vCPUs (AMD EPYC, Intel Xeon).", "r²SCAN-D3 single point, 6 runs (80 to 81 atoms): 10 to 39 s each on 16 vCPUs (AMD EPYC, Intel Xeon).", "HSE06 single point, 6 runs (80 to 81 atoms): 30 to 86 s each on 16 vCPUs (AMD EPYC, Intel Xeon)."]}